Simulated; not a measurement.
{"material": "R-3m Pt₂Te₃(0001) on Pnma YCuS₂(001)", "family": "metals on semiconductors and insulators", "design": {"substrate": "YCuS2", "film": "Pt2Te3", "fit": 1}, "method": "One abrupt interface between two stoichiometric slabs in vacuum, at 0 K, with the film strained to the substrate. Indices are on the axes of each space group's standard setting. Each crystal was relaxed beforehand in r²SCAN+rVV10 in VASP. The learned potential PET-MAD ranked its faces and endings, and with D3 chose the arrangement, and but for magnetic metals and some other magnets set the film's thinning and inner displacements and each slab's far face, which DFT holds as they are. r²SCAN+rVV10 in our DFT code (PAW, 480 eV, dipole correction) relaxed up to 6 Å on each side of the interface, and the same atoms of each slab alone, for up to three pairs of endings. The values are those of the pair with the highest work of separation less the cost of its two cuts, which is the potential's less what the bare slabs gain in DFT. Band edges are those of the unstrained bulk crystals in HSE06, plus any spin–orbit shift from r²SCAN in VASP, lined up by the atoms' potentials in each slab's middle, and followed to the interface along any field there.", "check_against_measurements": {"summary": "The barriers were compared with published measurements on 249 pairs, whatever face was measured and with a pair's two barriers related by its measured gap, and were 0.45 eV off for electrons and 0.53 for holes (root mean square), with the largest misses on wide gaps. Their differences between two substrates under one metal beat predicting none, though for electrons only narrowly without the gaps of over 5 eV, but those between two metals on one substrate didn't: they were 0.44 eV off against 0.38, though 70% of those measured at 0.2 eV or more had the right sign. The works were compared with those of 62 pairs, mostly from liquid drops on ceramics or glass and then raised by 28% (the median by which the solid metals' calculated surface energies exceed their liquids' measured surface tensions), and were 0.76 J/m² too high on average, most of all on nitrides, SiC and diamond, and their differences were worse than predicting none (1.04 against 0.54 J/m²). The dipole is unchecked. Where two metals' barriers were calculated to differ by 0.65 eV or more, the measured difference was typically a third of that, so a ranking of metals is the calculation's, and may not hold in real contacts. The 25 electron barriers that were calculated at 0.6 eV or less, with 1.5 eV or more for holes, were 0.5 eV too low on average. About a fifth of the library was added after this comparison: most of its magnets, ordered alloys and semimetals, every crystal of over 24 atoms, and those with Pr, Nd or a noble gas. Eleven electron barriers with those metals, seven of them Cr's, were then 0.77 eV off, or 0.43 without Cr on BN, which was 2.2 eV too low. Three more were stopped unfinished.", "properties": {"electron barrier": {"bar": "missed, with an error in a change of substrate of 0.63 eV, against a bar of 0.40 and 1.31 for predicting no change", "least_change_taken_as_resolved": "0.65 eV"}, "hole barrier": {"bar": "missed, with an error in a change of substrate of 0.80 eV, against a bar of 0.40 and 1.71 for predicting no change", "least_change_taken_as_resolved": "0.8 eV"}}, "failed": {"a barrier's change between two metals on one substrate": "an error of 0.44 eV, against a bar of 0.40 and 0.38 for predicting no change", "work of separation": "an error in a change of 1.04 J/m², against a bar of 0.45 and 0.54 for predicting no change"}}, "known_limit": "Against measurements of liquid metals on crystals with a gap, this method's works of separation did worse than predicting no change. They are those of ideal, clean faces, and can be many times the measured ones, above all on diamond, SiC and nitrides.", "warnings": ["Nothing tests how far the two crystals would react in time, or whether this interface could be grown. Other faces, endings or oxygen contents can give very different values."], "caution": "Some of these results are doubtful; see the notes after them.", "substrate": {"formula": "YCuS2", "space_group": "Pnma", "lattice_lengths_A": [13.398, 3.93, 6.229], "face": "(001)", "cells_in_the_ending": 1, "outer_planes_before_relaxing": "Cu, S₂ at 0.8 Å, Y₂ at 2.3 Å (the cut goes through a plane of S₄, and leaves it partly filled, with S₂)", "on_the_relaxed_bare_face": "each element's outermost atom lies at a depth of 0.0 Å for Cu, 0.3 Å for S and 1.8 Å for Y", "hse06_gap_eV": 2.65, "r2scan_rvv10_gap_without_spin_orbit_coupling_eV": 1.89, "spin_orbit_coupling_included": true, "bare_ionisation_energy_eV": 6.17, "bare_electron_affinity_eV": 3.51}, "film": {"formula": "Pt2Te3", "space_group": "R-3m", "lattice_lengths_A": [4.014, 4.014, 51.778], "face": "(0001)", "cells_in_the_ending": 1, "outer_planes_before_relaxing": "Te, Pt at 1.4 Å, Te at 2.7 Å", "on_the_relaxed_bare_face": "each element's outermost atom lies at a depth of 0.0 Å for Te and 1.4 Å for Pt", "note": "The lattice lengths are the unstrained crystal's, and the bare levels the strained film's.", "bare_work_function_eV": 4.63}, "fit": "4 cells of Pt₂Te₃(0001) on 1 of YCuS₂(001), with [1-210] along [010], in 52.7 Å² and 88 atoms; the film is strained by −2.1% and −3.6% in the plane and +4.6% along its normal", "values": {"electron_barrier_eV": 1.38, "hole_barrier_eV": 1.27, "work_of_separation_J_per_m2": 0.36, "shortest_distance_across_A": 2.55, "interface_dipole_eV": -0.26}, "standard_errors": {}, "definitions": {"electron_barrier_eV": "The substrate's conduction edge less the Fermi level.", "hole_barrier_eV": "The Fermi level less the substrate's valence edge.", "work_of_separation_J_per_m2": "The energy to part the interface into two relaxed slabs, with the film still strained.", "shortest_distance_across_A": "The shortest distance between an atom of the substrate and one of the film.", "interface_dipole_eV": "How far joining raises the film's levels against the substrate's, from where a common vacuum level puts them."}, "search": ["the learned potential PET-MAD, with D3's dispersion, relaxed 32 placings, and has a work of separation of 0.41 J/m² for this one", "YCuS₂ ends, before relaxing and in one cell of its face, in Cu, S₂ at 0.8 Å, Y₂ at 2.3 Å (the cut goes through a plane of S₄, and leaves it partly filled, with S₂)", "Pt₂Te₃ ends, before relaxing and in one cell of its face, in Te, Pt at 1.4 Å, Te at 2.7 Å"], "other_endings": [], "bonding": "shortest distance across 2.55 Å (Te–Cu, the film's atom first); contacts within 1.17 times their covalent radii and 0.7 Å of both atoms' shortest: Te–Cu 1.9 per nm² at 2.55 Å", "structure": {"cell_A": [[3.93, 0.0, 0.0], [0.0, 13.398, 0.0], [0.0, 0.0, 51.2]], "symbols": "Cu S S Y Y Cu S S S S Cu Y Y Cu S S S S Cu Y Y Cu S S S S Cu Y Y Cu S S S S Cu Y Y Cu S S S S Cu Y Y S S Cu Te Pt Te Te Pt Pt Te Te Pt Te Te Pt Te Te Pt Pt Te Te Pt Te Te Pt Te Te Pt Pt Te Te Pt Te Te Pt Te Te Pt Pt Te Te Pt Te", "substrate_atoms": 48, "positions_from_the_learned_potential_A": [[2.94, 6.17, 6.79], [0.98, 7.31, 7.18], [2.94, 3.99, 7.09], [2.94, 8.26, 8.86], [0.98, 4.75, 8.6], [0.98, 0.52, 9.93], [0.98, 9.41, 10.23], [2.94, 6.09, 10.32], [2.95, 12.85, 10.31], [0.98, 2.71, 10.37], [0.98, 7.27, 11.12], [0.98, 11.58, 11.85], [2.95, 1.8, 11.94], [2.95, 6.09, 12.66], [2.95, 10.66, 13.38], [0.98, 0.51, 13.43], [0.98, 7.21, 13.46], [2.95, 3.96, 13.51], [2.95, 12.78, 14.24], [2.95, 8.49, 14.98], [0.98, 4.91, 15.03], [0.98, 0.62, 15.77], [0.98, 9.43, 16.5], [2.95, 6.18, 16.55], [2.95, 12.88, 16.58], [0.98, 2.73, 16.63], [0.98, 7.32, 17.35], [0.98, 11.6, 18.09], [2.95, 1.79, 18.15], [2.95, 6.08, 18.89], [2.95, 10.66, 19.61], [0.98, 0.51, 19.66], [0.98, 7.21, 19.69], [2.95, 3.96, 19.74], [2.95, 12.79, 20.45], [2.95, 8.5, 21.19], [0.98, 4.89, 21.27], [0.99, 0.57, 21.99], [0.98, 9.41, 22.76], [2.95, 6.15, 22.83], [2.96, 12.76, 22.79], [0.99, 2.71, 22.9], [0.98, 7.22, 23.2], [1.0, 11.47, 24.5], [2.96, 1.53, 24.24], [2.96, 10.66, 26.02], [1.0, 0.55, 25.87], [2.96, 12.86, 26.53], [1.02, 9.87, 44.41], [2.99, 10.97, 42.94], [1.02, 12.08, 41.5], [1.03, 9.84, 38.72], [2.99, 10.94, 37.44], [2.99, 8.69, 35.93], [1.02, 9.8, 34.64], [2.98, 10.86, 31.89], [1.02, 11.96, 30.46], [1.02, 9.72, 28.97], [2.99, 6.52, 44.41], [1.02, 7.62, 42.94], [2.99, 8.73, 41.5], [2.99, 6.49, 38.72], [1.03, 7.59, 37.44], [1.03, 5.34, 35.93], [2.99, 6.45, 34.64], [1.01, 7.53, 31.87], [2.98, 8.64, 30.44], [2.98, 6.41, 28.94], [1.02, 3.17, 44.41], [2.99, 4.28, 42.94], [1.02, 5.38, 41.5], [1.03, 3.14, 38.72], [2.99, 4.24, 37.44], [2.99, 2.0, 35.93], [1.02, 3.1, 34.64], [2.98, 4.21, 31.86], [1.02, 5.3, 30.42], [1.01, 3.06, 28.97], [2.99, 13.22, 44.41], [1.02, 0.93, 42.94], [2.99, 2.03, 41.5], [2.99, 13.18, 38.72], [1.03, 0.89, 37.44], [1.03, 12.04, 35.93], [2.99, 13.15, 34.64], [1.02, 0.85, 31.89], [2.98, 1.96, 30.44], [2.98, 13.08, 29.06]], "relaxed_positions_A": [[2.94, 6.17, 6.79], [0.98, 7.31, 7.18], [2.94, 3.99, 7.09], [2.94, 8.26, 8.86], [0.98, 4.75, 8.6], [0.98, 0.52, 9.93], [0.98, 9.41, 10.23], [2.94, 6.09, 10.32], [2.95, 12.85, 10.31], [0.98, 2.71, 10.37], [0.98, 7.27, 11.12], [0.98, 11.58, 11.85], [2.95, 1.8, 11.94], [2.95, 6.09, 12.66], [2.95, 10.66, 13.38], [0.98, 0.51, 13.43], [0.98, 7.21, 13.46], [2.95, 3.96, 13.51], [2.95, 12.78, 14.24], [2.95, 8.49, 14.98], [0.98, 4.91, 15.03], [0.98, 0.62, 15.77], [0.98, 9.43, 16.5], [2.95, 6.18, 16.55], [2.95, 12.88, 16.58], [0.98, 2.73, 16.63], [0.98, 7.32, 17.35], [0.98, 11.6, 18.09], [2.95, 1.79, 18.15], [2.95, 6.08, 18.89], [2.95, 10.66, 19.61], [0.98, 0.51, 19.66], [0.98, 7.21, 19.69], [2.95, 3.96, 19.74], [2.95, 12.79, 20.45], [2.95, 8.5, 21.21], [0.98, 4.89, 21.27], [0.99, 0.56, 21.99], [0.98, 9.41, 22.75], [2.95, 6.16, 22.84], [2.96, 12.78, 22.77], [0.99, 2.7, 22.88], [0.98, 7.21, 23.2], [0.99, 11.49, 24.51], [2.96, 1.55, 24.25], [2.96, 10.67, 26.0], [0.99, 0.56, 25.86], [2.96, 12.87, 26.55], [1.01, 9.82, 44.4], [2.98, 10.93, 42.93], [1.01, 12.03, 41.5], [1.02, 9.79, 38.72], [2.98, 10.89, 37.44], [2.98, 8.65, 35.92], [1.02, 9.75, 34.64], [2.98, 10.87, 31.9], [1.01, 11.97, 30.47], [1.01, 9.72, 29.02], [2.98, 6.47, 44.4], [1.01, 7.58, 42.93], [2.98, 8.68, 41.5], [2.98, 6.44, 38.72], [1.02, 7.54, 37.44], [1.02, 5.3, 35.92], [2.98, 6.4, 34.64], [1.01, 7.53, 31.89], [2.98, 8.64, 30.47], [2.98, 6.42, 29.0], [1.01, 3.12, 44.4], [2.98, 4.23, 42.93], [1.01, 5.33, 41.5], [1.02, 3.09, 38.72], [2.98, 4.19, 37.44], [2.98, 1.95, 35.92], [1.02, 3.05, 34.64], [2.98, 4.2, 31.86], [1.01, 5.3, 30.43], [1.01, 3.07, 28.98], [2.98, 13.17, 44.4], [1.01, 0.88, 42.93], [2.98, 1.98, 41.5], [2.98, 13.14, 38.72], [1.02, 0.84, 37.44], [1.02, 11.99, 35.92], [2.98, 13.1, 34.64], [1.01, 0.86, 31.88], [2.98, 1.96, 30.44], [2.98, 13.09, 29.08]], "largest_force_eV_per_A": 0.053}, "notes_on_the_results": {"warnings": ["YCuS₂'s bare levels, and so the dipole, are those of its partly filled plane, and may be far from a real surface's. So may the line-up, where the crystals hardly bond."]}, "run_times": ["structure search with the learned potential PET-MAD and D3 (88 atoms): 143 s on 16 vCPUs (AMD EPYC).", "r²SCAN+rVV10 potentials and edges of a bulk crystal in our DFT code (16 atoms): 5 s on 16 vCPUs (AMD EPYC).", "HSE06 band edges of a bulk crystal in our DFT code (16 atoms): 10 s on 16 vCPUs (AMD EPYC).", "r²SCAN+rVV10 relaxation of a slab in our DFT code, 3 runs (40 to 88 atoms): 42 to 231 s each on 16 vCPUs (AMD EPYC, Intel Xeon).", "r²SCAN+rVV10 single point of a slab in our DFT code, 3 runs (40 to 88 atoms): 65 to 511 s each on 16 vCPUs (AMD EPYC, Intel Xeon)."]}